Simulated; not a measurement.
{"formula": "Ba2AcSbO6", "space_group": "R-3", "property": "orbital make-up of the electronic states", "method": {"name": "r²SCAN, with Löwdin's projections of the states", "program": "our DFT code", "known_error": "In our tests on 61 crystals, our DFT code and VASP agreed within 0.05 eV on a centre and 1 point on a share nine times in ten, but another choice of orbitals often changes a share by 10 to 60% of itself, and typically moves a centre by 0.1 eV, or by 0.3 for an early metal's d and 0.7 for a metal's p."}, "notes": ["Our DFT code projects the states on free atoms' orbitals, made orthogonal by Löwdin's method, and our own script averages over energy, so counts and shares are approximate.", "A shell's centre is the mean energy of the middle 80% of its filled states, over all its element's atoms, and its marks are the means around their 10% and 90% points. Its count includes its share of the bonds, so a formally empty shell has one too.", "What a shell has below the lowest energy that is counted, as in the 2s bands of N, O and F, is left out, so its count can be short.", "Energies are from the valence-band top, and states are counted down to −12 eV, or −17 for Ba 5p and Sb 5s. A shell may have gaps between its marks, so its centre is a mean and needn't be a level. Weight in a distant band can pull a mark far out, and the centre too.", "The shares of the highest filled and the lowest empty state are means over any states that are degenerate with them. Those within 0.3 eV can differ, since a flatter band nearby can outweigh that state.", "The empty d shell of Ba is projected on for the shares, and not for the counts.", "The d shells of Ba and Ac are wide enough to take in part of the neighbours' states, so their weight in the filled states can be too high.", "The f shell of Ac is empty in the free atom, so its count is mixed in from other states, and its weight in the filled states depends much on the projection.", "These states are calculated without spin–orbit coupling, which would split Ba 5p and Sb 5p.", "The remaining notes are on the crystal's structure and ground state.", "The gap in r²SCAN is typically 20 to 30% too narrow, by our tests.", "With spin–orbit coupling a gap in r²SCAN is usually too narrow, so it needn't be nearer the real one than the gap without."], "caution": "Some of these results are doubtful; see the notes after them.", "structure": {"cell": {"a": 6.241, "c": 14.925}, "sites": [["Ba", "6c", 0, 0, 0.2542], ["Ac", "3a", 0, 0, 0], ["Sb", "3b", 0, 0, 0.5], ["O", "18f", 0.0391, 0.4569, 0.244]], "relaxed_in": "r²SCAN", "starting_structure": "a guess, made by putting other elements into another crystal's structure, and relaxing or resizing it with learned potentials"}, "values": {"filled_shells": {"Ba 5p": {"electrons_per_atom": 5.9, "centre_eV": -10.78, "lower_mark_eV": -11.0, "upper_mark_eV": -10.4}, "Ac 6d": {"electrons_per_atom": 1.3, "centre_eV": -2.19, "lower_mark_eV": -7.7, "upper_mark_eV": -0.8}, "Ac 5f": {"electrons_per_atom": 0.6, "centre_eV": -1.59, "lower_mark_eV": -7.7, "upper_mark_eV": -0.4}, "Sb 5s": {"electrons_per_atom": 0.7, "centre_eV": -6.68, "lower_mark_eV": -9.3, "upper_mark_eV": -6.3}, "Sb 5p": {"electrons_per_atom": 1.1, "centre_eV": -3.59, "lower_mark_eV": -5.8, "upper_mark_eV": -2.9}, "O 2p": {"electrons_per_atom": 5.1, "centre_eV": -1.42, "lower_mark_eV": -4.2, "upper_mark_eV": -0.2}}, "shares_within_0.3_eV_of_the_valence_band_top_percent": {"O 2p": 92, "Ba 5d": 2, "Ac 5f": 1, "the rest": 4}, "shares_within_0.3_eV_of_the_conduction_band_bottom_percent": {"O 2p": 17, "Sb 5s": 15, "Ba 5d": 1, "Ac 5f": 1, "the rest": 65}, "shares_of_the_highest_filled_state_percent": {"O 2p": 94, "Ba 5d": 1, "Ac 5f": 1, "the rest": 4}, "shares_of_the_lowest_empty_state_percent": {"O 2p": 14, "Sb 5s": 14, "the rest": 72}}, "ground_state": {"method": "r²SCAN", "program": "our DFT code", "energy_above_hull_meV_per_atom": 0, "magnetic_order": "none"}, "notes_on_the_results": {"notes": ["The highest energy at which Ba 5p holds most of the states is −10.56 eV, and the next band begins 3.40 eV above that.", "The rest of the states lies in shells that aren't named, such as most elements' outer s, or in no orbital, as between the atoms. At the conduction-band bottom it is so large that the named shells are a poor description. Most metals' empty p shells aren't projected on, so their neighbours' counts and shares take in part of that weight.", "The remaining notes are on the crystal's structure and ground state.", "Learned potentials relaxed some other structures of this formula and put them higher, and DFT didn't calculate them, so one may still be lower."]}, "run_times": {"this_property": ["Our DFT code, r²SCAN single point with density of states, 2 runs (10 atoms, 5×5×5 k-mesh, 11×11×11 k-mesh for the density of states): 18 to 25 s each on 16 vCPUs (Intel Xeon).", "Of these, the runs added for the analysis of the shells (methods run: r²SCAN) used 4.8 vCPU-minutes.", "Of these, the runs added for the analysis of the band edges (methods run: r²SCAN) used 6.7 vCPU-minutes.", "A calculation may also rest on runs that weren't added for it."]}}